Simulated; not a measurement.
{"formula": "Ca2Au7Zn12", "space_group": "P-6", "property": "Bader charges", "method": {"name": "r²SCAN, with Bader's analysis of the density", "program": "our DFT code", "known_error": "In our tests on over 100 crystals, our DFT code's and VASP's mean charges of an element differed by 0.01 e in the median, and by about 0.3 e at most, in perchlorates, where our DFT code's match a calculation with all the electrons."}, "notes": ["Sites are numbered by element in the order of the structure's list, and are given only where an element's atoms differ by 0.05 e or more.", "A Bader charge is not an oxidation state: in a salt it's usually smaller, and in an alloy it also counts how the atoms share the space.", "Our own script averages the atoms' charges, and gives any maximum of the density on a bond between two like atoms of a non-metal or metalloid to those atoms.", "Electrons between the atoms, as in an electride, count as an atom's unless the density has a maximum there.", "The values leave out spin–orbit coupling."], "caution": "The crystal's structure or ground state is in some doubt; see the notes after the results.", "values": {"mean_charges_e": {"Ca": 1.46, "Au": -1.02, "Zn": 0.35}, "charges_of_unlike_sites_e": {"Au1": -0.94, "Au2": -0.99, "Au3": -1.09, "Zn1": 0.29, "Zn2": 0.37, "Zn3": 0.3, "Zn4": 0.45}, "mean_basin_volumes_Å3": {"Ca": 14.2, "Au": 24.4, "Zn": 14.0}}, "structure": {"cell": {"a": 10.101, "c": 4.156}, "sites": [["Ca", "1a", 0, 0, 0], ["Ca", "1d", "1/3", "2/3", 0.5], ["Au", "1e", "2/3", "1/3", 0], ["Au", "3j", 0.0343, 0.4784, 0], ["Au", "3k", 0.2387, 0.231, 0.5], ["Zn", "3j", 0.1563, 0.7731, 0], ["Zn", "3j", 0.3722, 0.1916, 0], ["Zn", "3k", 0.0154, 0.2907, 0.5], ["Zn", "3k", 0.5474, 0.407, 0.5]], "relaxed_in": "r²SCAN", "starting_structure": "a guess, made by putting other elements into another crystal's structure, and relaxing or resizing it with learned potentials"}, "ground_state": {"method": "r²SCAN", "program": "our DFT code", "energy_above_hull_meV_per_atom": 0, "magnetic_order": "none"}, "notes_on_the_results": {"notes": ["The remaining notes are on the crystal's structure and ground state.", "Learned potentials relaxed some other structures of this formula and put them higher, and DFT didn't calculate them, so one may still be lower."]}, "run_times": {"this_property": ["Our DFT code, r²SCAN single point with Bader charges (21 atoms, 300 k-points): 50 s on 16 vCPUs (Intel Xeon)."]}}